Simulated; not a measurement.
{"series": "Al clusters on α-cristobalite SiO₂(101) with 4.9 single silanols per nm²", "what_changes": "the number of atoms", "about": "These values are gathered from the members' own records, and the series may have further members that aren't given here. A pair of members is compared in the methods that have both. The methods disagree on it if two put it in opposite orders, each by more than any stated margin, and it's otherwise too close to tell if one is within that margin. Signs are counted likewise. A percentage is null where the mean size is within the margin. Agreement between methods doesn't show that they're right.", "quantities": [{"quantity": "heaped less flat, for the whole cluster (positive if flat is lower), in eV", "methods_and_checks": ["Slab DFT in our DFT code, on the lowest flat and heaped clusters that a search with learned potentials and DFT found. Each semilocal method relaxed those, and any hybrid's or VASP's values are single points. A positive binding is a gain. One that breaks or much stretches a bond of the slab counts as reacted, and is used only where no other was found, or where most clusters react. A cluster is heaped if an atom sits on top of others, or stands over 1.2 Å above one and clearly further from the slab, so an upright one counts. Any other is called flat, and can be tilted, puckered or even three-dimensional. Either may be a saddle. This method missed our own marks against measurements. In r²SCAN+rVV10, dimers' binding on metals had a median error of 47% (0.09 eV; always guessing the measured median gives 34%), too strong in 6 of 14, with the right sign in 10 of 11 changes over 0.1 eV. Lone atoms' binding, nearly all on metals, had a median error of 26% (0.53 eV; always guessing the measured median gives 15%), too strong in 21 of 26, with the right sign in 48 of 62 changes over 0.1 eV. Whether the flat cluster of six is the lower gave the observed wetting in 50 of 59 pairs, and wrongly said 'wets' in 9 and 'does not wet' in 0, while guessing that metals alone are wetted gets 50. No nitride, silica or passivated face was among these. The search can miss a form's lowest cluster, and the slab, its mesh or a sheet's cell can be too small. A search of twice the effort from another seed, on 25 random pairs whose surface mostly stays intact, ended over 0.1 eV lower for 8 of 129 structures and as much higher for 1 (by at most 1.2 eV, or 11% of that one's binding against free atoms). It found 6 forms that the first hadn't, and missed 3. With a denser mesh (and a metal one layer thicker) or a wider sheet, the binding per atom of 12 clusters of four against free atoms moved by at most 0.09 eV (2%). Heaped less flat moved by at most 0.11 eV (10% of its mean size), but for one case whose new search missed the lowest heap, by 2.0 eV."], "members": [{"member": "2 atoms", "r²SCAN+rVV10": 0.11, "PBEsol": -0.01, "rev-vdW-DF2": 0.12, "HSE06+D3(BJ)": 0.21}, {"member": "3 atoms", "note": "A reacted structure lies 2.1 eV lower in r²SCAN+rVV10. Its own record lists doubts.", "r²SCAN+rVV10": -0.2, "PBEsol": -0.25, "rev-vdW-DF2": -0.22}, {"member": "4 atoms", "note": "Its flat form's atoms differ in height by 1.3 Å, so that form isn't a level layer. A reacted structure lies 0.4 eV lower in r²SCAN+rVV10. Its own record lists doubts.", "r²SCAN+rVV10": -0.09, "PBEsol": -0.1, "rev-vdW-DF2": -0.15, "HSE06+D3(BJ)": -0.06}, {"member": "5 atoms", "note": "A reacted structure lies 0.3 eV lower in r²SCAN+rVV10. Its own record lists doubts.", "r²SCAN+rVV10": -0.06, "PBEsol": -0.2, "rev-vdW-DF2": -0.18}, {"member": "6 atoms", "note": "Its flat form's atoms differ in height by 0.9 Å, so that form isn't a level layer. A reacted structure lies 1.3 eV lower in r²SCAN+rVV10. Its own record lists doubts.", "r²SCAN+rVV10": -0.9, "PBEsol": -0.91, "rev-vdW-DF2": -0.66, "HSE06+D3(BJ)": -0.88}], "agreement": {"margin": 0.05, "all methods": {"on_each_member's_sign": {"agree": 4, "disagree": 0, "too_close_to_tell": 1}, "on_each_pair's_order": {"agree": 8, "disagree": 0, "too_close_to_tell": 2}}, "PBEsol against r²SCAN+rVV10": {"on_each_member's_sign": {"agree": 4, "disagree": 0, "too_close_to_tell": 1}, "on_each_pair's_order": {"agree": 8, "disagree": 0, "too_close_to_tell": 2}, "mean_difference": -0.066, "mean_absolute_difference_as_percent_of_the_mean_size": 24.3, "mean_absolute_difference_in_changes_between_members_as_percent_of_their_mean_size": 17.1}, "rev-vdW-DF2 against r²SCAN+rVV10": {"on_each_member's_sign": {"agree": 5, "disagree": 0}, "on_each_pair's_order": {"agree": 8, "disagree": 0, "too_close_to_tell": 2}, "mean_difference": 0.01, "mean_absolute_difference_as_percent_of_the_mean_size": 33.1, "mean_absolute_difference_in_changes_between_members_as_percent_of_their_mean_size": 36.6}, "HSE06+D3(BJ) against r²SCAN+rVV10": {"on_each_member's_sign": {"agree": 3, "disagree": 0}, "on_each_pair's_order": {"agree": 3, "disagree": 0}, "mean_difference": 0.05, "mean_absolute_difference_as_percent_of_the_mean_size": 13.6, "mean_absolute_difference_in_changes_between_members_as_percent_of_their_mean_size": 7.9}}}, {"quantity": "binding of the last atom, against a lone adatom, in eV", "methods_and_checks": ["Slab DFT in our DFT code, on the lowest flat and heaped clusters that a search with learned potentials and DFT found. Each semilocal method relaxed those, and any hybrid's or VASP's values are single points. A positive binding is a gain. One that breaks or much stretches a bond of the slab counts as reacted, and is used only where no other was found, or where most clusters react. A cluster is heaped if an atom sits on top of others, or stands over 1.2 Å above one and clearly further from the slab, so an upright one counts. Any other is called flat, and can be tilted, puckered or even three-dimensional. Either may be a saddle. This method missed our own marks against measurements. In r²SCAN+rVV10, dimers' binding on metals had a median error of 47% (0.09 eV; always guessing the measured median gives 34%), too strong in 6 of 14, with the right sign in 10 of 11 changes over 0.1 eV. Lone atoms' binding, nearly all on metals, had a median error of 26% (0.53 eV; always guessing the measured median gives 15%), too strong in 21 of 26, with the right sign in 48 of 62 changes over 0.1 eV. Whether the flat cluster of six is the lower gave the observed wetting in 50 of 59 pairs, and wrongly said 'wets' in 9 and 'does not wet' in 0, while guessing that metals alone are wetted gets 50. No nitride, silica or passivated face was among these. The search can miss a form's lowest cluster, and the slab, its mesh or a sheet's cell can be too small. A search of twice the effort from another seed, on 25 random pairs whose surface mostly stays intact, ended over 0.1 eV lower for 8 of 129 structures and as much higher for 1 (by at most 1.2 eV, or 11% of that one's binding against free atoms). It found 6 forms that the first hadn't, and missed 3. With a denser mesh (and a metal one layer thicker) or a wider sheet, the binding per atom of 12 clusters of four against free atoms moved by at most 0.09 eV (2%). Heaped less flat moved by at most 0.11 eV (10% of its mean size), but for one case whose new search missed the lowest heap, by 2.0 eV."], "members": [{"member": "2 atoms", "r²SCAN+rVV10": 1.12, "PBEsol": 0.93, "rev-vdW-DF2": 0.93, "HSE06+D3(BJ)": 1.0}, {"member": "3 atoms", "note": "A reacted structure lies 2.1 eV lower in r²SCAN+rVV10. Its own record lists doubts.", "r²SCAN+rVV10": 2.0, "PBEsol": 2.13, "rev-vdW-DF2": 1.74}, {"member": "4 atoms", "note": "Its flat form's atoms differ in height by 1.3 Å, so that form isn't a level layer. A reacted structure lies 0.4 eV lower in r²SCAN+rVV10. Its own record lists doubts.", "r²SCAN+rVV10": 1.69, "PBEsol": 1.72, "rev-vdW-DF2": 1.54}, {"member": "5 atoms", "note": "A reacted structure lies 0.3 eV lower in r²SCAN+rVV10. Its own record lists doubts.", "r²SCAN+rVV10": 2.09, "PBEsol": 2.08, "rev-vdW-DF2": 1.85}, {"member": "6 atoms", "note": "Its flat form's atoms differ in height by 0.9 Å, so that form isn't a level layer. A reacted structure lies 1.3 eV lower in r²SCAN+rVV10. Its own record lists doubts.", "r²SCAN+rVV10": 2.59, "PBEsol": 2.56, "rev-vdW-DF2": 2.22}], "agreement": {"margin": 0.05, "all methods": {"on_each_member's_sign": {"agree": 5, "disagree": 0}, "on_each_pair's_order": {"agree": 9, "disagree": 0, "too_close_to_tell": 1}}, "PBEsol against r²SCAN+rVV10": {"on_each_member's_sign": {"agree": 5, "disagree": 0}, "on_each_pair's_order": {"agree": 9, "disagree": 0, "too_close_to_tell": 1}, "mean_difference": -0.014, "mean_absolute_difference_as_percent_of_the_mean_size": 4.1, "mean_absolute_difference_in_changes_between_members_as_percent_of_their_mean_size": 21.0}, "rev-vdW-DF2 against r²SCAN+rVV10": {"on_each_member's_sign": {"agree": 5, "disagree": 0}, "on_each_pair's_order": {"agree": 10, "disagree": 0}, "mean_difference": -0.242, "mean_absolute_difference_as_percent_of_the_mean_size": 12.8, "mean_absolute_difference_in_changes_between_members_as_percent_of_their_mean_size": 15.3}}}, {"quantity": "energy per atom over the bulk metal, in eV", "methods_and_checks": ["Slab DFT in our DFT code, on the lowest flat and heaped clusters that a search with learned potentials and DFT found. Each semilocal method relaxed those, and any hybrid's or VASP's values are single points. A positive binding is a gain. One that breaks or much stretches a bond of the slab counts as reacted, and is used only where no other was found, or where most clusters react. A cluster is heaped if an atom sits on top of others, or stands over 1.2 Å above one and clearly further from the slab, so an upright one counts. Any other is called flat, and can be tilted, puckered or even three-dimensional. Either may be a saddle. This method missed our own marks against measurements. In r²SCAN+rVV10, dimers' binding on metals had a median error of 47% (0.09 eV; always guessing the measured median gives 34%), too strong in 6 of 14, with the right sign in 10 of 11 changes over 0.1 eV. Lone atoms' binding, nearly all on metals, had a median error of 26% (0.53 eV; always guessing the measured median gives 15%), too strong in 21 of 26, with the right sign in 48 of 62 changes over 0.1 eV. Whether the flat cluster of six is the lower gave the observed wetting in 50 of 59 pairs, and wrongly said 'wets' in 9 and 'does not wet' in 0, while guessing that metals alone are wetted gets 50. No nitride, silica or passivated face was among these. The search can miss a form's lowest cluster, and the slab, its mesh or a sheet's cell can be too small. A search of twice the effort from another seed, on 25 random pairs whose surface mostly stays intact, ended over 0.1 eV lower for 8 of 129 structures and as much higher for 1 (by at most 1.2 eV, or 11% of that one's binding against free atoms). It found 6 forms that the first hadn't, and missed 3. With a denser mesh (and a metal one layer thicker) or a wider sheet, the binding per atom of 12 clusters of four against free atoms moved by at most 0.09 eV (2%). Heaped less flat moved by at most 0.11 eV (10% of its mean size), but for one case whose new search missed the lowest heap, by 2.0 eV."], "members": [{"member": "2 atoms", "r²SCAN+rVV10": 2.46, "PBEsol": 2.55, "rev-vdW-DF2": 2.18}, {"member": "3 atoms", "note": "A reacted structure lies 2.1 eV lower in r²SCAN+rVV10. Its own record lists doubts.", "r²SCAN+rVV10": 1.98, "PBEsol": 1.99, "rev-vdW-DF2": 1.76}, {"member": "4 atoms", "note": "Its flat form's atoms differ in height by 1.3 Å, so that form isn't a level layer. A reacted structure lies 0.4 eV lower in r²SCAN+rVV10. Its own record lists doubts.", "r²SCAN+rVV10": 1.82, "PBEsol": 1.82, "rev-vdW-DF2": 1.6}, {"member": "5 atoms", "note": "A reacted structure lies 0.3 eV lower in r²SCAN+rVV10. Its own record lists doubts.", "r²SCAN+rVV10": 1.64, "PBEsol": 1.64, "rev-vdW-DF2": 1.44}, {"member": "6 atoms", "note": "Its flat form's atoms differ in height by 0.9 Å, so that form isn't a level layer. A reacted structure lies 1.3 eV lower in r²SCAN+rVV10. Its own record lists doubts.", "r²SCAN+rVV10": 1.44, "PBEsol": 1.44, "rev-vdW-DF2": 1.27}], "agreement": {"margin": 0.04, "all methods": {"on_each_member's_sign": {"agree": 5, "disagree": 0}, "on_each_pair's_order": {"agree": 10, "disagree": 0}}, "PBEsol against r²SCAN+rVV10": {"on_each_member's_sign": {"agree": 5, "disagree": 0}, "on_each_pair's_order": {"agree": 10, "disagree": 0}, "mean_difference": 0.02, "mean_absolute_difference_as_percent_of_the_mean_size": 1.1, "mean_absolute_difference_in_changes_between_members_as_percent_of_their_mean_size": 8.0}, "rev-vdW-DF2 against r²SCAN+rVV10": {"on_each_member's_sign": {"agree": 5, "disagree": 0}, "on_each_pair's_order": {"agree": 10, "disagree": 0}, "mean_difference": -0.218, "mean_absolute_difference_as_percent_of_the_mean_size": 11.7, "mean_absolute_difference_in_changes_between_members_as_percent_of_their_mean_size": 10.1}}}]}